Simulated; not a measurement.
{"formula": "PmScS3", "space_group": "Pnma", "property": "orbital make-up of the electronic states", "method": {"name": "r²SCAN, with Löwdin's projections of the states", "program": "our DFT code", "known_error": "In our tests on 61 crystals, our DFT code and VASP agreed within 0.05 eV on a centre and 1 point on a share nine times in ten, but another choice of orbitals often changes a share by 10 to 60% of itself, and typically moves a centre by 0.1 eV, or by 0.3 for an early metal's d and 0.7 for a metal's p."}, "notes": ["Our DFT code projects the states on free atoms' orbitals, made orthogonal by Löwdin's method, and our own script averages over energy, so counts and shares are approximate.", "A shell's centre is the mean energy of the middle 80% of its filled states, over all its element's atoms, and its marks are the means around their 10% and 90% points. Its count includes its share of the bonds, so a formally empty shell has one too.", "Energies are from the valence-band top, and states are counted down to −17 eV. A shell may have gaps between its marks, so its centre is a mean and needn't be a level. Weight in a distant band can pull a mark far out, and the centre too.", "The shares of the highest filled and the lowest empty state are means over any states that are degenerate with them. Those within 0.3 eV can differ, since a flatter band nearby can outweigh that state.", "The rest of the states lies in shells that aren't named, such as most elements' outer s, or in no orbital, as between the atoms. Most metals' empty p shells aren't projected on, so their neighbours' counts and shares take in part of that weight.", "The d shells of Pm and Sc are wide enough to take in part of the neighbours' states, so their weight in the filled states can be too high.", "The remaining notes are on the crystal's structure and ground state.", "Pm is calculated as trivalent, with its 4f electrons held in the core, so their moment and levels are left out. Its PAW file is pslibrary's, regenerated with an added f projector that was set by agreement with VASP.", "The gap in r²SCAN is usually too narrow, but the 4f levels that are left out, above all Pr's and Tb's, can really lie inside a wide gap, and make the real one narrower still."], "structure": {"cell": {"a": 7.127, "b": 9.559, "c": 6.475}, "sites": [["Pm", "4c", 0.0979, 0.25, 0.4628], ["Sc", "4a", 0, 0, 0], ["S", "4c", 0.4607, 0.25, 0.6317], ["S", "8d", 0.1867, 0.564, 0.6781]], "relaxed_in": "r²SCAN", "starting_structure": "a guess, made by putting other elements into another crystal's structure, and relaxing or resizing it with learned potentials"}, "values": {"filled_shells": {"Pm 5d": {"electrons_per_atom": 1.7, "centre_eV": null, "lower_mark_eV": null, "upper_mark_eV": -1.1}, "Sc 3d": {"electrons_per_atom": 1.6, "centre_eV": null, "lower_mark_eV": null, "upper_mark_eV": -1.1}, "S 3p": {"electrons_per_atom": 4.8, "centre_eV": -2.12, "lower_mark_eV": -3.6, "upper_mark_eV": -0.7}}, "shares_within_0.3_eV_of_the_valence_band_top_percent": {"S 3p": 93, "Sc 3d": 3, "Pm 5d": 2, "the rest": 2}, "shares_within_0.3_eV_of_the_conduction_band_bottom_percent": {"Sc 3d": 66, "Pm 5d": 21, "S 3p": 6, "the rest": 6}, "shares_of_the_highest_filled_state_percent": {"S 3p": 96, "Pm 5d": 3, "the rest": 2}, "shares_of_the_lowest_empty_state_percent": {"Sc 3d": 77, "Pm 5d": 19, "the rest": 4}}, "ground_state": {"method": "r²SCAN", "program": "our DFT code", "energy_above_hull_meV_per_atom": 0, "magnetic_order_without_4f_moments": "none"}, "notes_on_the_results": {"notes": ["Part of Pm 5d lies far down, among the s bands, which pull its lower mark down to −11.4 eV, and can pull its centre too, which comes out at −3.34 eV, so neither is given as a value.", "Part of Sc 3d lies far down, among the s bands, which pull its lower mark down to −9.0 eV, and can pull its centre too, which comes out at −2.79 eV, so neither is given as a value."]}, "run_times": {"this_property": ["Our DFT code, r²SCAN single point with density of states (20 atoms, 48 k-points, 432-point k-mesh for the density of states): 56 s on 16 vCPUs (Intel Xeon)."]}}